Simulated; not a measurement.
{"series": "Ordered monolayers: R–COOH → RCOO* + H*; bare GaN(10-10); 2.43 molecules per nm²", "what_changes": "the tail", "about": "These values are gathered from the members' own records, and the series may have further members that aren't given here. A pair of members is compared in the methods that have both. The methods disagree on it if two put it in opposite orders, each by more than any stated margin, and it's otherwise too close to tell if one is within that margin. Signs are counted likewise. A percentage is null where the mean size is within the margin. Agreement between methods doesn't show that they're right.", "quantities": [{"quantity": "the energy of the equation, per molecule, in eV", "methods_and_checks": ["Plane-wave PAW DFT in VASP 6.6.1, at 0 K with no vibrations. rev-vdW-DF2 relaxed the structures, and r²SCAN+rVV10, optB88-vdW and BEEF-vdW are single points on those. These calculations missed our marks against measured monolayers, as their changes of work function are off by 69 to 87%, mostly too negative, and their energies are unchecked. A second, harder search of 55 random layers found a packing over 0.1 eV lower for 3 of them, by up to 0.3 eV (16%). It moved their changes of work function, which depend strongly on the packing, by about 0.14 eV (12%) on average, and by up to 1.6 eV."], "members": [{"member": "R = ethyl", "rev-vdW-DF2": -3.52, "r²SCAN+rVV10": -3.84, "optB88-vdW": -3.71, "BEEF-vdW": -3.28}, {"member": "R = butyl", "rev-vdW-DF2": -3.7, "r²SCAN+rVV10": -4.04, "optB88-vdW": -3.96, "BEEF-vdW": -3.41}, {"member": "R = 1H,1H,2H,2H-perfluorohexyl", "rev-vdW-DF2": -3.87, "r²SCAN+rVV10": -4.29, "optB88-vdW": -4.25, "BEEF-vdW": -3.67}, {"member": "R = pentafluorophenyl", "rev-vdW-DF2": -3.74, "r²SCAN+rVV10": -4.17, "optB88-vdW": -4.07, "BEEF-vdW": -3.46}, {"member": "R = phenyl", "rev-vdW-DF2": -3.66, "r²SCAN+rVV10": -4.01, "optB88-vdW": -3.9, "BEEF-vdW": -3.39}, {"member": "R = benzyl", "rev-vdW-DF2": -3.88, "r²SCAN+rVV10": -4.26, "optB88-vdW": -4.17, "BEEF-vdW": -3.48}, {"member": "R = octyl", "rev-vdW-DF2": -3.94, "r²SCAN+rVV10": -4.27, "optB88-vdW": -4.32, "BEEF-vdW": -3.63}, {"member": "R = 1H,1H,2H,2H-perfluorodecyl", "rev-vdW-DF2": -4.09, "r²SCAN+rVV10": -4.57, "optB88-vdW": -4.66, "BEEF-vdW": -4.03}, {"member": "R = 11-aminoundecyl", "rev-vdW-DF2": -4.24, "r²SCAN+rVV10": -4.58, "optB88-vdW": -4.75, "BEEF-vdW": -3.87}, {"member": "R = 11-hydroxyundecyl", "rev-vdW-DF2": -4.22, "r²SCAN+rVV10": -4.57, "optB88-vdW": -4.74, "BEEF-vdW": -3.84}, {"member": "R = undec-10-enyl", "rev-vdW-DF2": -4.11, "r²SCAN+rVV10": -4.43, "optB88-vdW": -4.57, "BEEF-vdW": -3.86}, {"member": "R = undecyl", "rev-vdW-DF2": -4.15, "r²SCAN+rVV10": -4.48, "optB88-vdW": -4.64, "BEEF-vdW": -3.79}, {"member": "R = 12,12,12-trifluorododecyl", "rev-vdW-DF2": -4.28, "r²SCAN+rVV10": -4.64, "optB88-vdW": -4.83, "BEEF-vdW": -3.94}, {"member": "R = biphenyl-4-yl", "rev-vdW-DF2": -3.97, "r²SCAN+rVV10": -4.33, "optB88-vdW": -4.36, "BEEF-vdW": -3.62}, {"member": "R = dodecyl", "rev-vdW-DF2": -4.24, "r²SCAN+rVV10": -4.58, "optB88-vdW": -4.77, "BEEF-vdW": -3.85}, {"member": "R = octadecyl", "rev-vdW-DF2": -4.73, "r²SCAN+rVV10": -5.03, "optB88-vdW": -5.45, "BEEF-vdW": -4.28}], "agreement": {"margin": 0.1, "all methods": {"on_each_member's_sign": {"agree": 16, "disagree": 0}, "on_each_pair's_order": {"agree": 86, "disagree": 3, "too_close_to_tell": 31}}, "r²SCAN+rVV10 against rev-vdW-DF2": {"on_each_member's_sign": {"agree": 16, "disagree": 0}, "on_each_pair's_order": {"agree": 92, "disagree": 0, "too_close_to_tell": 28}, "mean_difference": -0.359, "mean_absolute_difference_as_percent_of_the_mean_size": 8.9, "mean_absolute_difference_in_changes_between_members_as_percent_of_their_mean_size": 14.7}, "optB88-vdW against rev-vdW-DF2": {"on_each_member's_sign": {"agree": 16, "disagree": 0}, "on_each_pair's_order": {"agree": 96, "disagree": 0, "too_close_to_tell": 24}, "mean_difference": -0.426, "mean_absolute_difference_as_percent_of_the_mean_size": 10.6, "mean_absolute_difference_in_changes_between_members_as_percent_of_their_mean_size": 48.6}, "BEEF-vdW against rev-vdW-DF2": {"on_each_member's_sign": {"agree": 16, "disagree": 0}, "on_each_pair's_order": {"agree": 88, "disagree": 3, "too_close_to_tell": 29}, "mean_difference": 0.309, "mean_absolute_difference_as_percent_of_the_mean_size": 7.7, "mean_absolute_difference_in_changes_between_members_as_percent_of_their_mean_size": 30.6}}}, {"quantity": "the change of work function, in eV", "methods_and_checks": ["Plane-wave PAW DFT in VASP 6.6.1, at 0 K with no vibrations. rev-vdW-DF2 relaxed the structures, and r²SCAN+rVV10, optB88-vdW and BEEF-vdW are single points on those. These calculations missed our marks against measured monolayers, as their changes of work function are off by 69 to 87%, mostly too negative, and their energies are unchecked. A second, harder search of 55 random layers found a packing over 0.1 eV lower for 3 of them, by up to 0.3 eV (16%). It moved their changes of work function, which depend strongly on the packing, by about 0.14 eV (12%) on average, and by up to 1.6 eV."], "members": [{"member": "R = ethyl", "rev-vdW-DF2": -1.38, "r²SCAN+rVV10": -1.36, "optB88-vdW": -1.37, "BEEF-vdW": -1.28}, {"member": "R = butyl", "rev-vdW-DF2": -1.37, "r²SCAN+rVV10": -1.36, "optB88-vdW": -1.36, "BEEF-vdW": -1.28}, {"member": "R = 1H,1H,2H,2H-perfluorohexyl", "rev-vdW-DF2": -0.1, "r²SCAN+rVV10": -0.06, "optB88-vdW": -0.09, "BEEF-vdW": -0.01}, {"member": "R = pentafluorophenyl", "rev-vdW-DF2": -0.48, "r²SCAN+rVV10": -0.45, "optB88-vdW": -0.47, "BEEF-vdW": -0.4}, {"member": "R = phenyl", "rev-vdW-DF2": -1.33, "r²SCAN+rVV10": -1.31, "optB88-vdW": -1.33, "BEEF-vdW": -1.25}, {"member": "R = benzyl", "rev-vdW-DF2": -1.26, "r²SCAN+rVV10": -1.25, "optB88-vdW": -1.25, "BEEF-vdW": -1.17}, {"member": "R = octyl", "rev-vdW-DF2": -1.18, "r²SCAN+rVV10": -1.16, "optB88-vdW": -1.17, "BEEF-vdW": -1.1}, {"member": "R = 1H,1H,2H,2H-perfluorodecyl", "rev-vdW-DF2": -0.07, "r²SCAN+rVV10": -0.04, "optB88-vdW": -0.05, "BEEF-vdW": 0.02}, {"member": "R = 11-aminoundecyl", "rev-vdW-DF2": -1.25, "r²SCAN+rVV10": -1.23, "optB88-vdW": -1.24, "BEEF-vdW": -1.16}, {"member": "R = 11-hydroxyundecyl", "rev-vdW-DF2": -1.4, "r²SCAN+rVV10": -1.38, "optB88-vdW": -1.39, "BEEF-vdW": -1.31}, {"member": "R = undec-10-enyl", "rev-vdW-DF2": -1.13, "r²SCAN+rVV10": -1.11, "optB88-vdW": -1.13, "BEEF-vdW": -1.06}, {"member": "R = undecyl", "rev-vdW-DF2": -1.06, "r²SCAN+rVV10": -1.04, "optB88-vdW": -1.05, "BEEF-vdW": -0.98}, {"member": "R = 12,12,12-trifluorododecyl", "rev-vdW-DF2": -0.55, "r²SCAN+rVV10": -0.52, "optB88-vdW": -0.54, "BEEF-vdW": -0.47}, {"member": "R = biphenyl-4-yl", "rev-vdW-DF2": -1.22, "r²SCAN+rVV10": -1.2, "optB88-vdW": -1.22, "BEEF-vdW": -1.15}, {"member": "R = dodecyl", "rev-vdW-DF2": -1.07, "r²SCAN+rVV10": -1.05, "optB88-vdW": -1.06, "BEEF-vdW": -0.99}, {"member": "R = octadecyl", "rev-vdW-DF2": -1.09, "r²SCAN+rVV10": -1.07, "optB88-vdW": -1.08, "BEEF-vdW": -1.01}], "agreement": {"margin": 0.3, "all methods": {"on_each_member's_sign": {"agree": 14, "disagree": 0, "too_close_to_tell": 2}, "on_each_pair's_order": {"agree": 54, "disagree": 0, "too_close_to_tell": 66}}, "r²SCAN+rVV10 against rev-vdW-DF2": {"on_each_member's_sign": {"agree": 14, "disagree": 0, "too_close_to_tell": 2}, "on_each_pair's_order": {"agree": 58, "disagree": 0, "too_close_to_tell": 62}, "mean_difference": 0.0219, "mean_absolute_difference_as_percent_of_the_mean_size": 2.2, "mean_absolute_difference_in_changes_between_members_as_percent_of_their_mean_size": 1.6}, "optB88-vdW against rev-vdW-DF2": {"on_each_member's_sign": {"agree": 14, "disagree": 0, "too_close_to_tell": 2}, "on_each_pair's_order": {"agree": 58, "disagree": 0, "too_close_to_tell": 62}, "mean_difference": 0.00875, "mean_absolute_difference_as_percent_of_the_mean_size": 0.9, "mean_absolute_difference_in_changes_between_members_as_percent_of_their_mean_size": 1.0}, "BEEF-vdW against rev-vdW-DF2": {"on_each_member's_sign": {"agree": 14, "disagree": 0, "too_close_to_tell": 2}, "on_each_pair's_order": {"agree": 54, "disagree": 0, "too_close_to_tell": 66}, "mean_difference": 0.0838, "mean_absolute_difference_as_percent_of_the_mean_size": 8.4, "mean_absolute_difference_in_changes_between_members_as_percent_of_their_mean_size": 1.9}}}]}